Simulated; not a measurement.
{"series": "Adsorption of Hf(NMe2)4 on β-Ga₂O₃(010)", "what_changes": "how the surface is ended", "about": "These values are gathered from the members' own records, and the series may have further members that aren't given here. A pair of members is compared in the methods that have both. The methods disagree on it if two put it in opposite orders, each by more than any stated margin, and it's otherwise too close to tell if one is within that margin. Signs are counted likewise. A percentage is null where the mean size is within the margin. Agreement between methods doesn't show that they're right.", "quantities": [{"quantity": "adsorption energy, in eV", "methods_and_checks": ["Plane-wave PAW DFT, with one adsorbate in a periodic slab's cell. A learned potential proposed the poses, r²SCAN+rVV10 relaxed the best, and the other functionals took its lowest structure, which they relaxed again on metals and left as it was elsewhere, so another form may be lower in them. Each value is for the lowest structure found in which the adsorbate stays whole, counted from the clean slab and the free adsorbate, and is negative for binding. A member that reacted in every start, or in effect in its lowest structure, is missing. Reactions weren't searched for and no barrier was calculated, so a member with no remark on a lower product may be only metastable too. Members can also differ in their cell, as each one's coverage shows, and unlike surfaces in their slab's thickness and in how fully they're ended."], "members": [{"member": "bare β-Ga₂O₃(010)", "note": "0.7 per nm²; Hf bonded to the surface's O at 2.05 Å, with 1 Hf–N bond much stretched, with 1 Ga–O bond of the slab opened; counted from a metastable form of the clean slab; its class is unchecked against measurements; its own record has a doubt", "r²SCAN+rVV10": -5.63, "rev-vdW-DF2": -4.76, "RPBE-D3": -4.38, "HSE06-D3": -5.57, "ωB97M-V": -5.9}, {"member": "fluorinated β-Ga₂O₃(010), with 2.9 terminal F and 8.7 bridging F per nm²", "note": "0.7 per nm²; Hf bonded to the surface's F at 2.14 Å, with 1 Ga–F bond of the slab opened; counted from a metastable form of the clean slab; its class is unchecked against measurements", "r²SCAN+rVV10": -4.02, "rev-vdW-DF2": -3.36, "RPBE-D3": -3.06, "HSE06-D3": -3.79, "ωB97M-V": -4.07}, {"member": "hydroxylated β-Ga₂O₃(010), with 5.8 terminal OH and 5.8 bridging OH per nm²", "note": "0.7 per nm²; Hf bonded to the surface's O at 2.14 Å, hydrogen-bonded; counted from a metastable form of the clean slab; the search also met a lower product of a reaction, at -3.25 eV in r²SCAN+rVV10; its class is unchecked against measurements", "r²SCAN+rVV10": -1.87, "rev-vdW-DF2": -1.43, "RPBE-D3": -1.48, "HSE06-D3": -1.76, "ωB97M-V": -1.94}], "agreement": {"margin": 0.05, "all methods": {"on_each_member's_sign": {"agree": 3, "disagree": 0}, "on_each_pair's_order": {"agree": 3, "disagree": 0}}, "rev-vdW-DF2 against r²SCAN+rVV10": {"on_each_member's_sign": {"agree": 3, "disagree": 0}, "on_each_pair's_order": {"agree": 3, "disagree": 0}, "mean_difference": 0.657, "mean_absolute_difference_as_percent_of_the_mean_size": 17.1, "mean_absolute_difference_in_changes_between_members_as_percent_of_their_mean_size": 11.4}, "RPBE-D3 against r²SCAN+rVV10": {"on_each_member's_sign": {"agree": 3, "disagree": 0}, "on_each_pair's_order": {"agree": 3, "disagree": 0}, "mean_difference": 0.867, "mean_absolute_difference_as_percent_of_the_mean_size": 22.6, "mean_absolute_difference_in_changes_between_members_as_percent_of_their_mean_size": 22.9}, "HSE06-D3 against r²SCAN+rVV10": {"on_each_member's_sign": {"agree": 3, "disagree": 0}, "on_each_pair's_order": {"agree": 3, "disagree": 0}, "mean_difference": 0.133, "mean_absolute_difference_as_percent_of_the_mean_size": 3.5, "mean_absolute_difference_in_changes_between_members_as_percent_of_their_mean_size": 4.5}, "ωB97M-V against r²SCAN+rVV10": {"on_each_member's_sign": {"agree": 3, "disagree": 0}, "on_each_pair's_order": {"agree": 3, "disagree": 0}, "mean_difference": -0.13, "mean_absolute_difference_as_percent_of_the_mean_size": 3.4, "mean_absolute_difference_in_changes_between_members_as_percent_of_their_mean_size": 5.9}}}]}